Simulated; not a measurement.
{"formula": "Ba4ZnGa3", "space_group": "Pmm2", "property": "magnetic ground state among collinear orders", "method": {"name": "r²SCAN", "program": "dft", "known_error": "On metals with no moment on V to Ni or in an f shell in our tests, it told rightly whether a magnet has a net moment or is an antiferromagnet in 4 of 7, gave moments to 7 of 18 that have no magnetic order, and made weak magnets' moments several times too large. Its competing phases and elements may have used any of our builds. Put on one zero, their energies agreed within 0.13 meV per atom in nine of ten, but about one magnetic run in fifty ended in another state."}, "notes": ["The moments are spins alone, and a site's is that within a sphere whose radius is about 0.4 of its atom's shortest bond.", "A label such as Ba1 counts that element's sites, in the structure's order."], "caution": "Some of these results are doubtful; see the notes after them.", "structure": {"cell": {"a": 5.377, "b": 4.606, "c": 11.166}, "sites": [["Ba", "1a", 0, 0, 0], ["Ba", "1b", 0, 0.5, 0.2972], ["Ba", "1c", 0.5, 0, 0.5026], ["Ba", "1d", 0.5, 0.5, 0.7976], ["Zn", "1a", 0, 0, 0.6884], ["Ga", "1b", 0, 0.5, 0.6074], ["Ga", "1c", 0.5, 0, 0.1993], ["Ga", "1d", 0.5, 0.5, 0.0999]], "relaxed_in": "r²SCAN", "starting_structure": "a guess, made by putting other elements into a known structure and scaling its cell"}, "values": {"magnetic_order": "ferromagnetic", "kind_of_order_is_decided_in_this_method": false, "net_moment_μB_per_formula_unit": 0.86, "magnetisation_T": 0.036, "site_moments_μB": {"Ba1": 0.06, "Ba2": 0.05, "Ba3": 0.03, "Ba4": 0.05}, "spin_polarisation_at_fermi_level_percent": -7, "list_of_orders": [{"order": "parallel spins", "energy_meV_per_magnetic_atom": 0}, {"order": "no moments", "energy_meV_per_magnetic_atom": 2.6}]}, "ground_state": {"method": "r²SCAN", "program": "dft", "energy_above_hull_meV_per_atom": 31}, "notes_on_the_results": {"notes": ["By their coarse meshes of k-points, the list's energies can be several meV off.", "The polarisation is averaged over about 0.1 eV, and is negative since it favours the minority spin.", "The crystal's relaxation moved far from the starting structure.", "The magnetic order is undecided, since the lowest states are too close to rank with confidence. One of them has no moments, and the values are for another. DFT often gives a metal weak moments that the real one lacks, so this one's may not be real.", "This is the lowest state found from seven collinear starts. The list's distances and energies, per Ba, are from rougher runs with fewer k-points, on the structure relaxed from parallel spins. With the full k-points, and relaxed only where that promised a gain, the best other state lies 2.3 meV per Ba higher. Most of the moment lies outside the spheres of the atoms that count as magnetic, so these energies aren't couplings between those atoms' spins."]}}